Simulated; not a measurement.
{"series": "Thermal ALD from Ni(CO)4 and SiH3Cl", "what_changes": "the film or its face", "about": "These values are gathered from the members' own records, and the series may have further members that aren't given here. A pair of members is compared in the methods that have both. The methods disagree on it if two put it in opposite orders, each by more than any stated margin, and it's otherwise too close to tell if one is within that margin. Signs are counted likewise. A percentage is null where the mean size is within the margin. Agreement between methods doesn't show that they're right.", "quantities": [{"quantity": "the lowest temperature at which the film grows, limited or not, in K", "methods_and_checks": ["Our own mean-field simulations of thermal ALD on one face of the film, every 25 °C from 50 to 650 °C, with rate constants from plane-wave DFT: rev-vdW-DF2's structures and vibrations, and each functional's single points. Doses are 10 Pa of the precursor for 2 s and 100 Pa of each co-reactant for 10 s. optB88-vdW is close kin to rev-vdW-DF2, and RPBE has no dispersion, which can give a molecule a false barrier to landing. The model has only the film's own surface and buries free carbon only where a quantity says so, so it can miss the decomposition that ends a real window. It assumes that by-products never return, so that an uphill cycle can run, that a dose of Si or B limits itself, and that just one layer of a compound film can react in a cycle, and mixes freely. It also assumes that H and a co-reactant's own species don't crowd the precursor's, though in DFT's layers they do. Many windows rest on that, so a note gives rev-vdW-DF2's value with shared crowding where it differs. Each cycle has its own list of steps, whose choice can change a carbon-bearing precursor's growth hundreds of times, and decide whether there is any. A full layer can jam, since a step's products need their whole size in it, which can give a false lack of growth. Growth can be very sensitive to those sizes: making one residue 7% smaller cut one cycle's a hundredfold, and giving fragments that differ only in H their own sizes, in place of one, moved some onsets by over 200 K, in several functionals alike. Growth counts as the film's where it's near its composition, the precursor doesn't go on depositing with its residues, and no one foreign solid stays favoured, with over one atom a nm² of its foreign elements on the face, through all the doses (in unlimited growth, the precursor's) of the last cycle, or of most of the last ones where they swing. One usually is after some dose, so a real film may be impure. Growth doesn't count as self-limited where a longer dose of the precursor, or of a co-reactant with Al or Zn, was found to raise the deposit steeply, to several layers. All four functionals put every checked deposition from a halide, a carbonyl or RuO4 too far uphill, by about half of its enthalpy's mean size, so a lack of growth, or etching, may be false even where they agree. This model missed our pass mark against published processes (70% of each outcome right, and temperatures within 50 K, better than guessing their median and 75% in order). So did an earlier version, whose cases guided its changes. It ran at its own doses, on flat faces, and is fitted to no case, but wasn't built blind to any. Growth counted, self-limited or not, at any temperature that the paper tried, unless one foreign solid stayed favoured. The figures are rev-vdW-DF2's. Its new cases are too few for a pass. Of 6 processes that grew the metal, it grew it in 3, but all of those are just old cases with one more dose. In 6 that grew an oxide or a nitride, it grew no metal, but nothing else either. For 7 precursors, its temperatures of decomposition were a mean 219 K from the published ones (42% of the absolute temperature; +162 K with its sign), or 120 K (23%; +40 K) if their carbon can become graphite, against 85 K for guessing their median. Many of the published ones are only upper bounds, and one is disputed. On the old cases, which are no test of the changes, it grew the metal in 19 of the 24 that did (RPBE in 4, and rev-vdW-DF2 in 2 if every adsorbate crowds every other), and wrongly in 3 of the 11 that didn't. It was off by 78 K (16%; +58 K) in 18 lowest reported temperatures of growth, against 47 K for guessing, and by 267 K (50%; +255 K) in 8 of decomposition, or 126 K (24%; +37 K) with graphite, against 86 K. Temperatures outside 50 to 650 °C count as those ends, and without graphite 9 of the 15 precursors didn't decompose below 650 °C. Most of the processes that grew the metal burn the ligands of Ru, Rh or Ir, and none confirms the model's growth from a chloride, or of a silicide or an aluminide. The model also missed our pass mark on published processes for Co, Cu, Ni, Pt, W and four nitrides, with no silicide or aluminide among them. They were listed beforehand, but the model was then changed after runs on closely related cycles, and a few weren't calculated. In rev-vdW-DF2 it grew the metal in 13 of 15 that did (7 if every adsorbate crowds every other, and 4 in RPBE), though two of those were only a Cu precursor's own decomposition. The count stayed at 13 until more of nitrogen's steps were added, which made it 14, but that came after these results had been seen, so the gain is no test. It grew the metal in just 2 of 12 more that had been set aside as poorer tests. It grew a conducting nitride in 2 of 10 that did, and only from 450 °C. Of 28 that gave an oxide, another nitride or nothing, it wrongly grew the conductor in 11 (4 with that crowding), and nothing in 14. With O₂ or O₃ as the only co-reactant, all 12 processes of Co, Cu, Ni and W really gave oxides, but it gave the metal in 7. It was off by a mean 122 K (23% of the absolute temperature; +89 K with its sign) in 11 lowest reported temperatures of growth, most of all on the nitrides, against 79 K for guessing their median. In 11 temperatures of decomposition, many only bounds and none on Cu or Ni, it was off by 264 K (51%; +264 K), or 135 K (26%; +84 K) with graphite, against 66 K. Those figures count as 650 °C the 2 that didn't grow below that, and the 7 that didn't decompose (1 with graphite)."], "members": [{"member": "NiSi(010)", "note": "None up to 923 K in rev-vdW-DF2, r²SCAN+rVV10, optB88-vdW and RPBE. How much of it would form wasn't calculated. Any metal from the precursor by itself grows at this compound face's rates, though it would soon cover the face, so such growth may be false. The precursor's carbon has no sink in the model's main runs, so any that stays shuts the face, and limits the growth by assumption. A lack of deposition by the precursor alone, or a window's upper end, is therefore no sign that it's stable. In the other limit, if its carbon can also become graphite with no barrier, which may be too easy, the precursor alone first goes on depositing at 50 °C in rev-vdW-DF2. Only bare C atoms and chains become graphite, so any other fragments can jam the face, and delay that by over 100 K. NiCl2 leaves as fast as its vapour pressure in the model allows at 525 to 550 °C in r²SCAN+rVV10. That rate is an upper bound, and the pressure can be several powers of ten off, so any etching, onset or end of growth there is unsure. In rev-vdW-DF2 at 50 to 150 °C a dose converts or removes nearly all of the main solid in the one layer within reach, so with a deeper reach it might go on. Near or below the simulated amounts of Ni* and O*, DFT's layers rebuild the face or react, so their saturation is unsure, and a real face may go on reacting."}, {"member": "NiSi(111)", "note": "None up to 923 K in rev-vdW-DF2, r²SCAN+rVV10, optB88-vdW and RPBE. With shared crowding, 923 K. Any metal from the precursor by itself grows at this compound face's rates, though it would soon cover the face, so such growth may be false. The precursor's carbon has no sink in the model's main runs, so any that stays shuts the face, and limits the growth by assumption. A lack of deposition by the precursor alone, or a window's upper end, is therefore no sign that it's stable. In the other limit, if its carbon can also become graphite with no barrier, which may be too easy, the precursor alone first goes on depositing at 250 °C in rev-vdW-DF2. Only bare C atoms and chains become graphite, so any other fragments can jam the face, and delay that by over 100 K."}, {"member": "NiSi₂(111)", "note": "None up to 923 K in RPBE. With shared crowding, none. Any metal from the precursor by itself grows at this compound face's rates, though it would soon cover the face, so such growth may be false. The precursor's carbon has no sink in the model's main runs, so any that stays shuts the face, and limits the growth by assumption. A lack of deposition by the precursor alone, or a window's upper end, is therefore no sign that it's stable. In the other limit, if its carbon can also become graphite with no barrier, which may be too easy, the precursor alone first goes on depositing at 275 °C in rev-vdW-DF2. Only bare C atoms and chains become graphite, so any other fragments can jam the face, and delay that by over 100 K. Near or below the simulated amounts of Ni* and Cl*, DFT's layers rebuild the face or react, so their saturation is unsure, and a real face may go on reacting.", "rev-vdW-DF2": 523.0, "r²SCAN+rVV10": 698.0, "optB88-vdW": 573.0}, {"member": "δ-Ni₂Si(100)", "note": "None up to 923 K in rev-vdW-DF2, r²SCAN+rVV10 and optB88-vdW. Any metal from the precursor by itself grows at this compound face's rates, though it would soon cover the face, so such growth may be false. The precursor's carbon has no sink in the model's main runs, so any that stays shuts the face, and limits the growth by assumption. A lack of deposition by the precursor alone, or a window's upper end, is therefore no sign that it's stable. In the other limit, if its carbon can also become graphite with no barrier, which may be too easy, the precursor alone first goes on depositing at 50 °C in rev-vdW-DF2. Only bare C atoms and chains become graphite, so any other fragments can jam the face, and delay that by over 100 K. Near or below the simulated amounts of Si* and SiCl*, DFT's layers rebuild the face or react, so their saturation is unsure, and a real face may go on reacting.", "RPBE": 423.0}]}, {"quantity": "the lowest temperature at which the precursor by itself goes on depositing its metal, or a carbide, nitride, oxide or phosphide of it, in K", "methods_and_checks": ["Our own mean-field simulations of thermal ALD on one face of the film, every 25 °C from 50 to 650 °C, with rate constants from plane-wave DFT: rev-vdW-DF2's structures and vibrations, and each functional's single points. Doses are 10 Pa of the precursor for 2 s and 100 Pa of each co-reactant for 10 s. optB88-vdW is close kin to rev-vdW-DF2, and RPBE has no dispersion, which can give a molecule a false barrier to landing. The model has only the film's own surface and buries free carbon only where a quantity says so, so it can miss the decomposition that ends a real window. It assumes that by-products never return, so that an uphill cycle can run, that a dose of Si or B limits itself, and that just one layer of a compound film can react in a cycle, and mixes freely. It also assumes that H and a co-reactant's own species don't crowd the precursor's, though in DFT's layers they do. Many windows rest on that, so a note gives rev-vdW-DF2's value with shared crowding where it differs. Each cycle has its own list of steps, whose choice can change a carbon-bearing precursor's growth hundreds of times, and decide whether there is any. A full layer can jam, since a step's products need their whole size in it, which can give a false lack of growth. Growth can be very sensitive to those sizes: making one residue 7% smaller cut one cycle's a hundredfold, and giving fragments that differ only in H their own sizes, in place of one, moved some onsets by over 200 K, in several functionals alike. Growth counts as the film's where it's near its composition, the precursor doesn't go on depositing with its residues, and no one foreign solid stays favoured, with over one atom a nm² of its foreign elements on the face, through all the doses (in unlimited growth, the precursor's) of the last cycle, or of most of the last ones where they swing. One usually is after some dose, so a real film may be impure. Growth doesn't count as self-limited where a longer dose of the precursor, or of a co-reactant with Al or Zn, was found to raise the deposit steeply, to several layers. All four functionals put every checked deposition from a halide, a carbonyl or RuO4 too far uphill, by about half of its enthalpy's mean size, so a lack of growth, or etching, may be false even where they agree. This model missed our pass mark against published processes (70% of each outcome right, and temperatures within 50 K, better than guessing their median and 75% in order). So did an earlier version, whose cases guided its changes. It ran at its own doses, on flat faces, and is fitted to no case, but wasn't built blind to any. Growth counted, self-limited or not, at any temperature that the paper tried, unless one foreign solid stayed favoured. The figures are rev-vdW-DF2's. Its new cases are too few for a pass. Of 6 processes that grew the metal, it grew it in 3, but all of those are just old cases with one more dose. In 6 that grew an oxide or a nitride, it grew no metal, but nothing else either. For 7 precursors, its temperatures of decomposition were a mean 219 K from the published ones (42% of the absolute temperature; +162 K with its sign), or 120 K (23%; +40 K) if their carbon can become graphite, against 85 K for guessing their median. Many of the published ones are only upper bounds, and one is disputed. On the old cases, which are no test of the changes, it grew the metal in 19 of the 24 that did (RPBE in 4, and rev-vdW-DF2 in 2 if every adsorbate crowds every other), and wrongly in 3 of the 11 that didn't. It was off by 78 K (16%; +58 K) in 18 lowest reported temperatures of growth, against 47 K for guessing, and by 267 K (50%; +255 K) in 8 of decomposition, or 126 K (24%; +37 K) with graphite, against 86 K. Temperatures outside 50 to 650 °C count as those ends, and without graphite 9 of the 15 precursors didn't decompose below 650 °C. Most of the processes that grew the metal burn the ligands of Ru, Rh or Ir, and none confirms the model's growth from a chloride, or of a silicide or an aluminide. The model also missed our pass mark on published processes for Co, Cu, Ni, Pt, W and four nitrides, with no silicide or aluminide among them. They were listed beforehand, but the model was then changed after runs on closely related cycles, and a few weren't calculated. In rev-vdW-DF2 it grew the metal in 13 of 15 that did (7 if every adsorbate crowds every other, and 4 in RPBE), though two of those were only a Cu precursor's own decomposition. The count stayed at 13 until more of nitrogen's steps were added, which made it 14, but that came after these results had been seen, so the gain is no test. It grew the metal in just 2 of 12 more that had been set aside as poorer tests. It grew a conducting nitride in 2 of 10 that did, and only from 450 °C. Of 28 that gave an oxide, another nitride or nothing, it wrongly grew the conductor in 11 (4 with that crowding), and nothing in 14. With O₂ or O₃ as the only co-reactant, all 12 processes of Co, Cu, Ni and W really gave oxides, but it gave the metal in 7. It was off by a mean 122 K (23% of the absolute temperature; +89 K with its sign) in 11 lowest reported temperatures of growth, most of all on the nitrides, against 79 K for guessing their median. In 11 temperatures of decomposition, many only bounds and none on Cu or Ni, it was off by 264 K (51%; +264 K), or 135 K (26%; +84 K) with graphite, against 66 K. Those figures count as 650 °C the 2 that didn't grow below that, and the 7 that didn't decompose (1 with graphite)."], "members": [{"member": "NiSi(010)", "note": "Perhaps lower in rev-vdW-DF2 and optB88-vdW. Any metal from the precursor by itself grows at this compound face's rates, though it would soon cover the face, so such growth may be false. The precursor's carbon has no sink in the model's main runs, so any that stays shuts the face, and limits the growth by assumption. A lack of deposition by the precursor alone, or a window's upper end, is therefore no sign that it's stable. In the other limit, if its carbon can also become graphite with no barrier, which may be too easy, the precursor alone first goes on depositing at 50 °C in rev-vdW-DF2. Only bare C atoms and chains become graphite, so any other fragments can jam the face, and delay that by over 100 K. Near or below the simulated amounts of Ni* and O*, DFT's layers rebuild the face or react, so their saturation is unsure, and a real face may go on reacting.", "r²SCAN+rVV10": 348.0, "RPBE": 598.0}, {"member": "NiSi(111)", "note": "No temperature can be given in RPBE. Any metal from the precursor by itself grows at this compound face's rates, though it would soon cover the face, so such growth may be false. The precursor's carbon has no sink in the model's main runs, so any that stays shuts the face, and limits the growth by assumption. A lack of deposition by the precursor alone, or a window's upper end, is therefore no sign that it's stable. In the other limit, if its carbon can also become graphite with no barrier, which may be too easy, the precursor alone first goes on depositing at 250 °C in rev-vdW-DF2. Only bare C atoms and chains become graphite, so any other fragments can jam the face, and delay that by over 100 K.", "rev-vdW-DF2": 523.0, "r²SCAN+rVV10": 548.0, "optB88-vdW": 548.0}, {"member": "NiSi₂(111)", "note": "No temperature can be given in RPBE. With shared crowding, none. Any metal from the precursor by itself grows at this compound face's rates, though it would soon cover the face, so such growth may be false. The precursor's carbon has no sink in the model's main runs, so any that stays shuts the face, and limits the growth by assumption. A lack of deposition by the precursor alone, or a window's upper end, is therefore no sign that it's stable. In the other limit, if its carbon can also become graphite with no barrier, which may be too easy, the precursor alone first goes on depositing at 275 °C in rev-vdW-DF2. Only bare C atoms and chains become graphite, so any other fragments can jam the face, and delay that by over 100 K. Near or below the simulated amounts of Ni*, DFT's layers rebuild the face or react, so their saturation is unsure, and a real face may go on reacting.", "rev-vdW-DF2": 548.0, "r²SCAN+rVV10": 548.0, "optB88-vdW": 498.0}, {"member": "δ-Ni₂Si(100)", "note": "Perhaps lower in rev-vdW-DF2, r²SCAN+rVV10, optB88-vdW and RPBE. Any metal from the precursor by itself grows at this compound face's rates, though it would soon cover the face, so such growth may be false. The precursor's carbon has no sink in the model's main runs, so any that stays shuts the face, and limits the growth by assumption. A lack of deposition by the precursor alone, or a window's upper end, is therefore no sign that it's stable. In the other limit, if its carbon can also become graphite with no barrier, which may be too easy, the precursor alone first goes on depositing at 50 °C in rev-vdW-DF2. Only bare C atoms and chains become graphite, so any other fragments can jam the face, and delay that by over 100 K."}]}, {"quantity": "the lowest temperature at which the precursor by itself goes on depositing if its carbon can also become graphite with no barrier, in K", "methods_and_checks": ["Our own mean-field simulations of thermal ALD on one face of the film, every 25 °C from 50 to 650 °C, with rate constants from plane-wave DFT: rev-vdW-DF2's structures and vibrations, and each functional's single points. Doses are 10 Pa of the precursor for 2 s and 100 Pa of each co-reactant for 10 s. optB88-vdW is close kin to rev-vdW-DF2, and RPBE has no dispersion, which can give a molecule a false barrier to landing. The model has only the film's own surface and buries free carbon only where a quantity says so, so it can miss the decomposition that ends a real window. It assumes that by-products never return, so that an uphill cycle can run, that a dose of Si or B limits itself, and that just one layer of a compound film can react in a cycle, and mixes freely. It also assumes that H and a co-reactant's own species don't crowd the precursor's, though in DFT's layers they do. Many windows rest on that, so a note gives rev-vdW-DF2's value with shared crowding where it differs. Each cycle has its own list of steps, whose choice can change a carbon-bearing precursor's growth hundreds of times, and decide whether there is any. A full layer can jam, since a step's products need their whole size in it, which can give a false lack of growth. Growth can be very sensitive to those sizes: making one residue 7% smaller cut one cycle's a hundredfold, and giving fragments that differ only in H their own sizes, in place of one, moved some onsets by over 200 K, in several functionals alike. Growth counts as the film's where it's near its composition, the precursor doesn't go on depositing with its residues, and no one foreign solid stays favoured, with over one atom a nm² of its foreign elements on the face, through all the doses (in unlimited growth, the precursor's) of the last cycle, or of most of the last ones where they swing. One usually is after some dose, so a real film may be impure. Growth doesn't count as self-limited where a longer dose of the precursor, or of a co-reactant with Al or Zn, was found to raise the deposit steeply, to several layers. All four functionals put every checked deposition from a halide, a carbonyl or RuO4 too far uphill, by about half of its enthalpy's mean size, so a lack of growth, or etching, may be false even where they agree. This model missed our pass mark against published processes (70% of each outcome right, and temperatures within 50 K, better than guessing their median and 75% in order). So did an earlier version, whose cases guided its changes. It ran at its own doses, on flat faces, and is fitted to no case, but wasn't built blind to any. Growth counted, self-limited or not, at any temperature that the paper tried, unless one foreign solid stayed favoured. The figures are rev-vdW-DF2's. Its new cases are too few for a pass. Of 6 processes that grew the metal, it grew it in 3, but all of those are just old cases with one more dose. In 6 that grew an oxide or a nitride, it grew no metal, but nothing else either. For 7 precursors, its temperatures of decomposition were a mean 219 K from the published ones (42% of the absolute temperature; +162 K with its sign), or 120 K (23%; +40 K) if their carbon can become graphite, against 85 K for guessing their median. Many of the published ones are only upper bounds, and one is disputed. On the old cases, which are no test of the changes, it grew the metal in 19 of the 24 that did (RPBE in 4, and rev-vdW-DF2 in 2 if every adsorbate crowds every other), and wrongly in 3 of the 11 that didn't. It was off by 78 K (16%; +58 K) in 18 lowest reported temperatures of growth, against 47 K for guessing, and by 267 K (50%; +255 K) in 8 of decomposition, or 126 K (24%; +37 K) with graphite, against 86 K. Temperatures outside 50 to 650 °C count as those ends, and without graphite 9 of the 15 precursors didn't decompose below 650 °C. Most of the processes that grew the metal burn the ligands of Ru, Rh or Ir, and none confirms the model's growth from a chloride, or of a silicide or an aluminide. The model also missed our pass mark on published processes for Co, Cu, Ni, Pt, W and four nitrides, with no silicide or aluminide among them. They were listed beforehand, but the model was then changed after runs on closely related cycles, and a few weren't calculated. In rev-vdW-DF2 it grew the metal in 13 of 15 that did (7 if every adsorbate crowds every other, and 4 in RPBE), though two of those were only a Cu precursor's own decomposition. The count stayed at 13 until more of nitrogen's steps were added, which made it 14, but that came after these results had been seen, so the gain is no test. It grew the metal in just 2 of 12 more that had been set aside as poorer tests. It grew a conducting nitride in 2 of 10 that did, and only from 450 °C. Of 28 that gave an oxide, another nitride or nothing, it wrongly grew the conductor in 11 (4 with that crowding), and nothing in 14. With O₂ or O₃ as the only co-reactant, all 12 processes of Co, Cu, Ni and W really gave oxides, but it gave the metal in 7. It was off by a mean 122 K (23% of the absolute temperature; +89 K with its sign) in 11 lowest reported temperatures of growth, most of all on the nitrides, against 79 K for guessing their median. In 11 temperatures of decomposition, many only bounds and none on Cu or Ni, it was off by 264 K (51%; +264 K), or 135 K (26%; +84 K) with graphite, against 66 K. Those figures count as 650 °C the 2 that didn't grow below that, and the 7 that didn't decompose (1 with graphite)."], "members": [{"member": "NiSi(010)", "note": "Perhaps lower in rev-vdW-DF2 and optB88-vdW. Any metal from the precursor by itself grows at this compound face's rates, though it would soon cover the face, so such growth may be false. The precursor's carbon has no sink in the model's main runs, so any that stays shuts the face, and limits the growth by assumption. A lack of deposition by the precursor alone, or a window's upper end, is therefore no sign that it's stable. In the other limit, if its carbon can also become graphite with no barrier, which may be too easy, the precursor alone first goes on depositing at 50 °C in rev-vdW-DF2. Only bare C atoms and chains become graphite, so any other fragments can jam the face, and delay that by over 100 K. Near or below the simulated amounts of Ni* and O*, DFT's layers rebuild the face or react, so their saturation is unsure, and a real face may go on reacting.", "r²SCAN+rVV10": 348.0, "RPBE": 598.0}, {"member": "NiSi(111)", "note": "No temperature can be given in RPBE. Any metal from the precursor by itself grows at this compound face's rates, though it would soon cover the face, so such growth may be false. The precursor's carbon has no sink in the model's main runs, so any that stays shuts the face, and limits the growth by assumption. A lack of deposition by the precursor alone, or a window's upper end, is therefore no sign that it's stable. In the other limit, if its carbon can also become graphite with no barrier, which may be too easy, the precursor alone first goes on depositing at 250 °C in rev-vdW-DF2. Only bare C atoms and chains become graphite, so any other fragments can jam the face, and delay that by over 100 K.", "rev-vdW-DF2": 523.0, "r²SCAN+rVV10": 548.0, "optB88-vdW": 548.0}, {"member": "NiSi₂(111)", "note": "No temperature can be given in RPBE. With shared crowding, none. Any metal from the precursor by itself grows at this compound face's rates, though it would soon cover the face, so such growth may be false. The precursor's carbon has no sink in the model's main runs, so any that stays shuts the face, and limits the growth by assumption. A lack of deposition by the precursor alone, or a window's upper end, is therefore no sign that it's stable. In the other limit, if its carbon can also become graphite with no barrier, which may be too easy, the precursor alone first goes on depositing at 275 °C in rev-vdW-DF2. Only bare C atoms and chains become graphite, so any other fragments can jam the face, and delay that by over 100 K. Near or below the simulated amounts of Ni*, DFT's layers rebuild the face or react, so their saturation is unsure, and a real face may go on reacting.", "rev-vdW-DF2": 548.0, "r²SCAN+rVV10": 548.0, "optB88-vdW": 498.0}, {"member": "δ-Ni₂Si(100)", "note": "Perhaps lower in rev-vdW-DF2, r²SCAN+rVV10, optB88-vdW and RPBE. Any metal from the precursor by itself grows at this compound face's rates, though it would soon cover the face, so such growth may be false. The precursor's carbon has no sink in the model's main runs, so any that stays shuts the face, and limits the growth by assumption. A lack of deposition by the precursor alone, or a window's upper end, is therefore no sign that it's stable. In the other limit, if its carbon can also become graphite with no barrier, which may be too easy, the precursor alone first goes on depositing at 50 °C in rev-vdW-DF2. Only bare C atoms and chains become graphite, so any other fragments can jam the face, and delay that by over 100 K."}]}, {"quantity": "the width of the film's window of self-limited growth up to 400 °C, in K (25 for each temperature in it)", "methods_and_checks": ["Our own mean-field simulations of thermal ALD on one face of the film, every 25 °C from 50 to 650 °C, with rate constants from plane-wave DFT: rev-vdW-DF2's structures and vibrations, and each functional's single points. Doses are 10 Pa of the precursor for 2 s and 100 Pa of each co-reactant for 10 s. optB88-vdW is close kin to rev-vdW-DF2, and RPBE has no dispersion, which can give a molecule a false barrier to landing. The model has only the film's own surface and buries free carbon only where a quantity says so, so it can miss the decomposition that ends a real window. It assumes that by-products never return, so that an uphill cycle can run, that a dose of Si or B limits itself, and that just one layer of a compound film can react in a cycle, and mixes freely. It also assumes that H and a co-reactant's own species don't crowd the precursor's, though in DFT's layers they do. Many windows rest on that, so a note gives rev-vdW-DF2's value with shared crowding where it differs. Each cycle has its own list of steps, whose choice can change a carbon-bearing precursor's growth hundreds of times, and decide whether there is any. A full layer can jam, since a step's products need their whole size in it, which can give a false lack of growth. Growth can be very sensitive to those sizes: making one residue 7% smaller cut one cycle's a hundredfold, and giving fragments that differ only in H their own sizes, in place of one, moved some onsets by over 200 K, in several functionals alike. Growth counts as the film's where it's near its composition, the precursor doesn't go on depositing with its residues, and no one foreign solid stays favoured, with over one atom a nm² of its foreign elements on the face, through all the doses (in unlimited growth, the precursor's) of the last cycle, or of most of the last ones where they swing. One usually is after some dose, so a real film may be impure. Growth doesn't count as self-limited where a longer dose of the precursor, or of a co-reactant with Al or Zn, was found to raise the deposit steeply, to several layers. All four functionals put every checked deposition from a halide, a carbonyl or RuO4 too far uphill, by about half of its enthalpy's mean size, so a lack of growth, or etching, may be false even where they agree. This model missed our pass mark against published processes (70% of each outcome right, and temperatures within 50 K, better than guessing their median and 75% in order). So did an earlier version, whose cases guided its changes. It ran at its own doses, on flat faces, and is fitted to no case, but wasn't built blind to any. Growth counted, self-limited or not, at any temperature that the paper tried, unless one foreign solid stayed favoured. The figures are rev-vdW-DF2's. Its new cases are too few for a pass. Of 6 processes that grew the metal, it grew it in 3, but all of those are just old cases with one more dose. In 6 that grew an oxide or a nitride, it grew no metal, but nothing else either. For 7 precursors, its temperatures of decomposition were a mean 219 K from the published ones (42% of the absolute temperature; +162 K with its sign), or 120 K (23%; +40 K) if their carbon can become graphite, against 85 K for guessing their median. Many of the published ones are only upper bounds, and one is disputed. On the old cases, which are no test of the changes, it grew the metal in 19 of the 24 that did (RPBE in 4, and rev-vdW-DF2 in 2 if every adsorbate crowds every other), and wrongly in 3 of the 11 that didn't. It was off by 78 K (16%; +58 K) in 18 lowest reported temperatures of growth, against 47 K for guessing, and by 267 K (50%; +255 K) in 8 of decomposition, or 126 K (24%; +37 K) with graphite, against 86 K. Temperatures outside 50 to 650 °C count as those ends, and without graphite 9 of the 15 precursors didn't decompose below 650 °C. Most of the processes that grew the metal burn the ligands of Ru, Rh or Ir, and none confirms the model's growth from a chloride, or of a silicide or an aluminide. The model also missed our pass mark on published processes for Co, Cu, Ni, Pt, W and four nitrides, with no silicide or aluminide among them. They were listed beforehand, but the model was then changed after runs on closely related cycles, and a few weren't calculated. In rev-vdW-DF2 it grew the metal in 13 of 15 that did (7 if every adsorbate crowds every other, and 4 in RPBE), though two of those were only a Cu precursor's own decomposition. The count stayed at 13 until more of nitrogen's steps were added, which made it 14, but that came after these results had been seen, so the gain is no test. It grew the metal in just 2 of 12 more that had been set aside as poorer tests. It grew a conducting nitride in 2 of 10 that did, and only from 450 °C. Of 28 that gave an oxide, another nitride or nothing, it wrongly grew the conductor in 11 (4 with that crowding), and nothing in 14. With O₂ or O₃ as the only co-reactant, all 12 processes of Co, Cu, Ni and W really gave oxides, but it gave the metal in 7. It was off by a mean 122 K (23% of the absolute temperature; +89 K with its sign) in 11 lowest reported temperatures of growth, most of all on the nitrides, against 79 K for guessing their median. In 11 temperatures of decomposition, many only bounds and none on Cu or Ni, it was off by 264 K (51%; +264 K), or 135 K (26%; +84 K) with graphite, against 66 K. Those figures count as 650 °C the 2 that didn't grow below that, and the 7 that didn't decompose (1 with graphite)."], "members": [{"member": "NiSi(010)", "note": "With shared crowding, 25 K. Any metal from the precursor by itself grows at this compound face's rates, though it would soon cover the face, so such growth may be false. The precursor's carbon has no sink in the model's main runs, so any that stays shuts the face, and limits the growth by assumption. A lack of deposition by the precursor alone, or a window's upper end, is therefore no sign that it's stable. In the other limit, if its carbon can also become graphite with no barrier, which may be too easy, the precursor alone first goes on depositing at 50 °C in rev-vdW-DF2. Only bare C atoms and chains become graphite, so any other fragments can jam the face, and delay that by over 100 K. NiCl2 leaves as fast as its vapour pressure in the model allows at 525 to 550 °C in r²SCAN+rVV10. That rate is an upper bound, and the pressure can be several powers of ten off, so any etching, onset or end of growth there is unsure. In rev-vdW-DF2 at 50 to 150 °C a dose converts or removes nearly all of the main solid in the one layer within reach, so with a deeper reach it might go on. Near or below the simulated amounts of Ni* and O*, DFT's layers rebuild the face or react, so their saturation is unsure, and a real face may go on reacting.", "rev-vdW-DF2": 0.0, "r²SCAN+rVV10": 0.0, "optB88-vdW": 0.0, "RPBE": 0.0}, {"member": "NiSi(111)", "note": "Any metal from the precursor by itself grows at this compound face's rates, though it would soon cover the face, so such growth may be false. The precursor's carbon has no sink in the model's main runs, so any that stays shuts the face, and limits the growth by assumption. A lack of deposition by the precursor alone, or a window's upper end, is therefore no sign that it's stable. In the other limit, if its carbon can also become graphite with no barrier, which may be too easy, the precursor alone first goes on depositing at 250 °C in rev-vdW-DF2. Only bare C atoms and chains become graphite, so any other fragments can jam the face, and delay that by over 100 K.", "rev-vdW-DF2": 0.0, "r²SCAN+rVV10": 0.0, "optB88-vdW": 0.0, "RPBE": 0.0}, {"member": "NiSi₂(111)", "note": "With shared crowding, 0 K. Any metal from the precursor by itself grows at this compound face's rates, though it would soon cover the face, so such growth may be false. The precursor's carbon has no sink in the model's main runs, so any that stays shuts the face, and limits the growth by assumption. A lack of deposition by the precursor alone, or a window's upper end, is therefore no sign that it's stable. In the other limit, if its carbon can also become graphite with no barrier, which may be too easy, the precursor alone first goes on depositing at 275 °C in rev-vdW-DF2. Only bare C atoms and chains become graphite, so any other fragments can jam the face, and delay that by over 100 K. Near or below the simulated amounts of Ni* and Cl*, DFT's layers rebuild the face or react, so their saturation is unsure, and a real face may go on reacting.", "r²SCAN+rVV10": 0.0, "optB88-vdW": 0.0, "RPBE": 0.0}, {"member": "δ-Ni₂Si(100)", "note": "Any metal from the precursor by itself grows at this compound face's rates, though it would soon cover the face, so such growth may be false. The precursor's carbon has no sink in the model's main runs, so any that stays shuts the face, and limits the growth by assumption. A lack of deposition by the precursor alone, or a window's upper end, is therefore no sign that it's stable. In the other limit, if its carbon can also become graphite with no barrier, which may be too easy, the precursor alone first goes on depositing at 50 °C in rev-vdW-DF2. Only bare C atoms and chains become graphite, so any other fragments can jam the face, and delay that by over 100 K. Near or below the simulated amounts of Si* and SiCl*, DFT's layers rebuild the face or react, so their saturation is unsure, and a real face may go on reacting.", "rev-vdW-DF2": 0.0, "r²SCAN+rVV10": 0.0, "optB88-vdW": 0.0, "RPBE": 0.0}]}]}